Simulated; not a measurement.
{"series": "Ordered monolayers: R = butyl; bare tetragonal SrTiO₃(001), TiO₂-ended; 2.20 molecules per nm²", "what_changes": "the head", "about": "These values are gathered from the members' own records, and the series may have further members that aren't given here. A pair of members is compared in the methods that have both. The methods disagree on it if two put it in opposite orders, each by more than any stated margin, and it's otherwise too close to tell if one is within that margin. Signs are counted likewise. A percentage is null where the mean size is within the margin. Agreement between methods doesn't show that they're right.", "quantities": [{"quantity": "the energy of the equation, per molecule, in eV", "methods_and_checks": ["Plane-wave PAW DFT in VASP 6.6.1, at 0 K with no vibrations. rev-vdW-DF2 relaxed the structures, and r²SCAN+rVV10, optB88-vdW and BEEF-vdW are single points on those. These calculations missed our marks against measured monolayers, as their changes of work function are off by 69 to 87%, mostly too negative, and their energies are unchecked. A second, harder search of 55 random layers found a packing over 0.1 eV lower for 3 of them, by up to 0.3 eV (16%). It moved their changes of work function, which depend strongly on the packing, by about 0.14 eV (12%) on average, and by up to 1.6 eV."], "members": [{"member": "R–PO(OH)₂ → RPO₃H* + H*", "rev-vdW-DF2": -3.36, "r²SCAN+rVV10": -3.68, "optB88-vdW": -3.6, "BEEF-vdW": -2.94}, {"member": "R–SO₃H → RSO₃* + H*", "rev-vdW-DF2": -2.96, "r²SCAN+rVV10": -3.3, "optB88-vdW": -3.22, "BEEF-vdW": -2.57}], "agreement": {"margin": 0.1, "all methods": {"on_each_member's_sign": {"agree": 2, "disagree": 0}, "on_each_pair's_order": {"agree": 1, "disagree": 0}}, "r²SCAN+rVV10 against rev-vdW-DF2": {"on_each_member's_sign": {"agree": 2, "disagree": 0}, "on_each_pair's_order": {"agree": 1, "disagree": 0}, "mean_difference": -0.33, "mean_absolute_difference_as_percent_of_the_mean_size": 10.4, "mean_absolute_difference_in_changes_between_members_as_percent_of_their_mean_size": 5.0}, "optB88-vdW against rev-vdW-DF2": {"on_each_member's_sign": {"agree": 2, "disagree": 0}, "on_each_pair's_order": {"agree": 1, "disagree": 0}, "mean_difference": -0.25, "mean_absolute_difference_as_percent_of_the_mean_size": 7.9, "mean_absolute_difference_in_changes_between_members_as_percent_of_their_mean_size": 5.0}, "BEEF-vdW against rev-vdW-DF2": {"on_each_member's_sign": {"agree": 2, "disagree": 0}, "on_each_pair's_order": {"agree": 1, "disagree": 0}, "mean_difference": 0.405, "mean_absolute_difference_as_percent_of_the_mean_size": 12.8, "mean_absolute_difference_in_changes_between_members_as_percent_of_their_mean_size": 7.5}}}, {"quantity": "the change of work function, in eV", "methods_and_checks": ["Plane-wave PAW DFT in VASP 6.6.1, at 0 K with no vibrations. rev-vdW-DF2 relaxed the structures, and r²SCAN+rVV10, optB88-vdW and BEEF-vdW are single points on those. These calculations missed our marks against measured monolayers, as their changes of work function are off by 69 to 87%, mostly too negative, and their energies are unchecked. A second, harder search of 55 random layers found a packing over 0.1 eV lower for 3 of them, by up to 0.3 eV (16%). It moved their changes of work function, which depend strongly on the packing, by about 0.14 eV (12%) on average, and by up to 1.6 eV."], "members": [{"member": "R–PO(OH)₂ → RPO₃H* + H*", "rev-vdW-DF2": -0.67, "r²SCAN+rVV10": -0.61, "optB88-vdW": -0.66, "BEEF-vdW": -0.62}, {"member": "R–SO₃H → RSO₃* + H*", "rev-vdW-DF2": -0.1, "r²SCAN+rVV10": -0.04, "optB88-vdW": -0.1, "BEEF-vdW": -0.04}], "agreement": {"margin": 0.3, "all methods": {"on_each_member's_sign": {"agree": 1, "disagree": 0, "too_close_to_tell": 1}, "on_each_pair's_order": {"agree": 1, "disagree": 0}}, "r²SCAN+rVV10 against rev-vdW-DF2": {"on_each_member's_sign": {"agree": 1, "disagree": 0, "too_close_to_tell": 1}, "on_each_pair's_order": {"agree": 1, "disagree": 0}, "mean_difference": 0.06, "mean_absolute_difference_as_percent_of_the_mean_size": 15.6, "mean_absolute_difference_in_changes_between_members_as_percent_of_their_mean_size": 0.0}, "optB88-vdW against rev-vdW-DF2": {"on_each_member's_sign": {"agree": 1, "disagree": 0, "too_close_to_tell": 1}, "on_each_pair's_order": {"agree": 1, "disagree": 0}, "mean_difference": 0.005, "mean_absolute_difference_as_percent_of_the_mean_size": 1.3, "mean_absolute_difference_in_changes_between_members_as_percent_of_their_mean_size": 1.8}, "BEEF-vdW against rev-vdW-DF2": {"on_each_member's_sign": {"agree": 1, "disagree": 0, "too_close_to_tell": 1}, "on_each_pair's_order": {"agree": 1, "disagree": 0}, "mean_difference": 0.055, "mean_absolute_difference_as_percent_of_the_mean_size": 14.3, "mean_absolute_difference_in_changes_between_members_as_percent_of_their_mean_size": 1.8}}}]}